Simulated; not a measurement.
{"material": "Pbca PdS₂(001) on Fm-3m LaN(100)", "family": "junctions of semiconductors and insulators", "design": {"substrate": "LaN", "film": "PdS2", "fit": 1}, "method": "One abrupt interface between two stoichiometric slabs in vacuum, at 0 K, with the film strained to the substrate. Indices are on the axes of each space group's standard setting. Each crystal was relaxed beforehand in r²SCAN+rVV10 in VASP. The learned potential PET-MAD ranked its faces and endings, and with D3 chose the arrangement, and but for magnetic metals and some other magnets set the film's thinning and inner displacements and each slab's far face, which DFT holds as they are. r²SCAN+rVV10 in our DFT code (PAW, 480 eV, dipole correction) relaxed up to 6 Å on each side of the interface, and the same atoms of each slab alone, for up to three pairs of endings. The values are those of the pair with the highest work of separation less the cost of its two cuts, which is the potential's less what the bare slabs gain in DFT. Band edges are those of the unstrained bulk crystals in HSE06, plus any spin–orbit shift from r²SCAN in VASP, lined up by the atoms' potentials in each slab's middle, and followed to the interface along any field there.", "check_against_measurements": {"summary": "The valence offsets were compared with published measurements on 103 pairs, whatever face was measured, and the conduction offsets on 40, many of them derived from measured gaps. They were 0.91 and 0.93 eV off (root mean square). Half of the valence offsets were within 0.38 eV, but 19 missed by over 1 eV, and the worst by 3.9 eV. Sorted afterwards, those with a face that is said to be made neutral by a partly filled plane, or with a warning of a field, did no better than predicting no change, and those with a gap of over 6 eV were about 1.2 eV off. The work and the dipole are unchecked. About a fifth of the library was added after this comparison: most of its magnets, ordered alloys and semimetals, every crystal of over 24 atoms, and those with Pr, Nd or a noble gas.", "properties": {"valence offset": {"bar": "missed, with a mean error in a change of 0.92 eV, against a bar of 0.35 and 1.76 for predicting no change", "least_change_taken_as_resolved": "0.95 eV"}, "conduction offset": {"bar": "missed, with a mean error in a change of 0.70 eV, against a bar of 0.35 and 1.42 for predicting no change", "least_change_taken_as_resolved": "0.95 eV"}}}, "known_limit": "Our DFT code often warns that a k-mesh, which is shifted off Γ, lacks the crystal's symmetry. For 107 bulk crystals with that warning, the HSE06 gaps were within 0.1 eV of VASP's. Its effect on the slabs is untested.", "warnings": ["Nothing tests how far the two crystals would react in time, or whether this interface could be grown. Other faces, endings or oxygen contents can give very different values."], "caution": "Some of these results are doubtful; see the notes after them.", "substrate": {"formula": "LaN", "space_group": "Fm-3m", "lattice_lengths_A": [5.29, 5.29, 5.29], "face": "(100)", "cells_in_the_ending": 1, "outer_planes_before_relaxing": "LaN, LaN at 2.6 Å", "on_the_relaxed_bare_face": "each element's outermost atom lies at a depth of 0.0 Å for La and 0.2 Å for N", "hse06_gap_eV": 0.64, "r2scan_rvv10_gap_without_spin_orbit_coupling_eV": 0.13, "spin_orbit_coupling_included": true, "bare_ionisation_energy_eV": 3.43, "bare_electron_affinity_eV": 2.79}, "film": {"formula": "PdS2", "space_group": "Pbca", "lattice_lengths_A": [5.48, 5.559, 7.543], "face": "(001)", "cells_in_the_ending": 1, "outer_planes_before_relaxing": "S₂, Pd₂ at 0.6 Å, S₂ at 1.2 Å", "on_the_relaxed_bare_face": "each element's outermost atom lies at a depth of 0.0 Å for S and 0.7 Å for Pd", "note": "The lattice lengths are the unstrained crystal's, and the bare levels the strained film's.", "hse06_gap_eV": 0.91, "r2scan_rvv10_gap_without_spin_orbit_coupling_eV": 0.12, "spin_orbit_coupling_included": true, "bare_ionisation_energy_eV": 5.17, "bare_electron_affinity_eV": 4.26}, "fit": "1 cell of PdS₂(001) on 2 of LaN(100), with [010] along [001], in 28.0 Å² and 72 atoms; the film is strained by −3.5% and −4.8% in the plane and +8.1% along its normal", "values": {"valence_offset_eV": -0.41, "conduction_offset_eV": -0.15, "work_of_separation_J_per_m2": 0.76, "shortest_distance_across_A": 2.93, "interface_dipole_eV": 1.33, "alignment": "between types I and II, as the two conduction edges are nearly level"}, "standard_errors": {"valence_offset_eV": 0.2, "conduction_offset_eV": 0.2, "interface_dipole_eV": 0.2}, "definitions": {"valence_offset_eV": "The film's valence edge less the substrate's.", "conduction_offset_eV": "The film's conduction edge less the substrate's.", "work_of_separation_J_per_m2": "The energy to part the interface into two relaxed slabs, with the film still strained.", "shortest_distance_across_A": "The shortest distance between an atom of the substrate and one of the film.", "interface_dipole_eV": "How far joining raises the film's levels against the substrate's, from where a common vacuum level puts them.", "standard_errors": "Rough allowances for tied endings, a field in a slab, charge in r²SCAN's bands or a semimetal's gap on the k-mesh. They aren't statistical, and leave out the method's own error."}, "search": ["the learned potential PET-MAD, with D3's dispersion, relaxed 32 placings, and has a work of separation of 1.04 J/m² for this one", "LaN ends, before relaxing and in one cell of its face, in LaN, LaN at 2.6 Å", "PdS₂ ends, before relaxing and in one cell of its face, in S₂, Pd₂ at 0.6 Å, S₂ at 1.2 Å"], "other_endings": [], "bonding": "shortest distance across 2.93 Å (S–N, the film's atom first); contacts within 1.17 times their covalent radii and 0.7 Å of both atoms' shortest: S–La 14.3 per nm² at 3.05–3.47 Å, Pd–La 7.1 per nm² at 3.77–3.79 Å", "structure": {"cell_A": [[3.741, 3.741, 0.0], [-3.741, 3.741, 0.0], [0.0, 0.0, 60.48]], "symbols": "La N La N La N La N La N La N La N La N La N La N La N La N La N La N La N La N La N La N S S Pd Pd S S S S Pd Pd S S S S Pd Pd S S S S Pd Pd S S S S Pd Pd S S S S Pd Pd S S", "substrate_atoms": 36, "positions_from_the_learned_potential_A": [[0.0, 0.0, 7.6], [-1.88, 5.6, 7.69], [-1.87, 5.61, 10.13], [3.74, 3.74, 10.04], [-3.74, 3.74, 12.72], [-1.87, 5.61, 12.72], [1.87, 1.87, 15.37], [0.0, 0.0, 15.37], [0.0, 0.0, 18.01], [1.87, 1.87, 18.01], [-1.87, 5.61, 20.66], [-3.74, 3.74, 20.66], [0.0, 0.0, 23.3], [-1.87, 5.61, 23.3], [1.85, 1.87, 25.9], [-3.73, 3.74, 25.9], [3.66, 3.75, 28.58], [-1.69, 5.63, 28.28], [0.0, 3.74, 7.6], [1.86, 5.6, 7.69], [-1.87, 1.87, 10.13], [-0.0, 3.74, 10.04], [0.0, 3.74, 12.72], [1.87, 5.61, 12.72], [-1.87, 1.87, 15.37], [0.0, 3.74, 15.37], [0.0, 3.74, 18.01], [-1.87, 1.87, 18.01], [-1.87, 1.87, 20.66], [0.0, 3.74, 20.66], [0.0, 3.74, 23.3], [-1.87, 1.87, 23.3], [1.85, 5.61, 25.9], [-0.01, 3.74, 25.89], [-0.05, 3.75, 28.46], [-1.69, 1.84, 28.25], [-0.57, 5.64, 52.88], [0.14, 1.18, 52.88], [2.04, 3.8, 52.15], [-1.7, 3.8, 52.15], [0.92, 5.69, 51.44], [0.19, 2.68, 51.44], [2.82, 3.87, 48.8], [-1.65, 4.59, 48.8], [0.21, 5.72, 48.09], [0.2, 1.98, 48.09], [1.33, 3.82, 47.36], [-1.69, 3.1, 47.36], [-0.54, 5.69, 44.73], [0.18, 1.23, 44.73], [2.07, 3.85, 44.01], [-1.67, 3.85, 44.01], [0.95, 5.74, 43.29], [0.23, 2.72, 43.29], [2.82, 3.87, 40.66], [-1.64, 4.59, 40.66], [0.21, 5.72, 39.94], [0.2, 1.98, 39.94], [1.33, 3.82, 39.22], [-1.69, 3.1, 39.22], [-0.54, 5.69, 36.58], [0.18, 1.23, 36.58], [2.08, 3.84, 35.86], [-1.67, 3.85, 35.86], [0.95, 5.74, 35.14], [0.23, 2.72, 35.14], [2.92, 3.9, 32.6], [-1.56, 4.63, 32.57], [0.28, 5.75, 31.83], [0.28, 2.0, 31.84], [1.41, 3.85, 31.18], [-1.62, 3.14, 31.12]], "relaxed_positions_A": [[0.0, 0.0, 7.6], [-1.88, 5.6, 7.69], [-1.87, 5.61, 10.13], [3.74, 3.74, 10.04], [-3.74, 3.74, 12.72], [-1.87, 5.61, 12.72], [1.87, 1.87, 15.37], [0.0, 0.0, 15.37], [0.0, 0.0, 18.01], [1.87, 1.87, 18.01], [-1.87, 5.61, 20.66], [-3.74, 3.74, 20.66], [0.0, 0.0, 23.3], [-1.87, 5.61, 23.3], [1.85, 1.89, 25.97], [-3.74, 3.77, 26.02], [3.67, 3.75, 28.61], [-1.66, 5.64, 28.33], [0.0, 3.74, 7.6], [1.86, 5.6, 7.69], [-1.87, 1.87, 10.13], [-0.0, 3.74, 10.04], [0.0, 3.74, 12.72], [1.87, 5.61, 12.72], [-1.87, 1.87, 15.37], [0.0, 3.74, 15.37], [0.0, 3.74, 18.01], [-1.87, 1.87, 18.01], [-1.87, 1.87, 20.66], [0.0, 3.74, 20.66], [0.0, 3.74, 23.3], [-1.87, 1.87, 23.3], [1.85, 5.63, 25.97], [-0.01, 3.75, 26.01], [-0.06, 3.78, 28.52], [-1.73, 1.88, 28.35], [-0.56, 5.62, 52.9], [0.15, 1.16, 52.9], [2.05, 3.77, 52.17], [-1.69, 3.78, 52.17], [0.93, 5.67, 51.46], [0.2, 2.66, 51.46], [2.83, 3.85, 48.83], [-1.64, 4.57, 48.82], [0.22, 5.69, 48.11], [0.21, 1.96, 48.11], [1.34, 3.8, 47.39], [-1.68, 3.08, 47.39], [-0.53, 5.67, 44.75], [0.19, 1.21, 44.75], [2.08, 3.83, 44.03], [-1.66, 3.82, 44.03], [0.96, 5.72, 43.31], [0.24, 2.7, 43.31], [2.83, 3.85, 40.68], [-1.63, 4.57, 40.68], [0.22, 5.69, 39.96], [0.21, 1.96, 39.96], [1.34, 3.8, 39.24], [-1.68, 3.08, 39.24], [-0.53, 5.67, 36.6], [0.19, 1.21, 36.6], [2.09, 3.83, 35.88], [-1.66, 3.83, 35.88], [0.97, 5.72, 35.16], [0.24, 2.7, 35.16], [2.88, 3.81, 32.63], [-1.6, 4.52, 32.63], [0.25, 5.65, 31.88], [0.24, 1.91, 31.88], [1.38, 3.75, 31.2], [-1.67, 3.03, 31.04]], "largest_force_eV_per_A": 0.056}, "notes_on_the_results": {"warnings": ["In r²SCAN's narrower gaps the two crystals' bands overlap, so charge that passes between them may make the offsets too small."]}, "run_times": ["structure search with the learned potential PET-MAD and D3 (72 atoms): 129 s on 16 vCPUs (AMD EPYC).", "r²SCAN+rVV10 potentials and edges of a bulk crystal in our DFT code, 2 runs (2 to 12 atoms): 3 to 5 s each on 16 vCPUs (AMD EPYC).", "HSE06 band edges of a bulk crystal in our DFT code, 2 runs (2 to 12 atoms): 4 to 8 s each on 16 vCPUs (AMD EPYC).", "r²SCAN+rVV10 relaxation of a slab in our DFT code, 3 runs (36 to 72 atoms): 58 to 1,865 s each on 16 vCPUs (Intel Xeon).", "r²SCAN+rVV10 single point of a slab in our DFT code, 3 runs (36 to 72 atoms): 26 to 399 s each on 16 vCPUs (Intel Xeon)."]}